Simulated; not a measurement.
{"material": "amorphous Si₅₁Ta₃₂Al₁₇ oxynitride with 35% N", "family": "silicate, aluminate and oxynitride glasses", "design": {"Al": 17, "Mg": 0, "Sr": 0, "La": 0, "Y": 0, "Sc": 0, "Ta": 32, "Ti": 0, "nitrogen": 35}, "nominal_atomic_percent": {"Si": 18.44, "Ta": 11.57, "Al": 6.15, "O": 41.5, "N": 22.35}, "method": "One small cell of this glass, which a learned potential quenched from the melt. r²SCAN in the DFT code relaxed the atoms without spin, in a cell whose volume the potential had set, and HSE06 was run on the result. A gap lies between a cell's highest filled and lowest empty levels at Γ, so tail and defect states count. The formation energy is from the elements' crystals and O₂ and N₂ molecules, with no correction. The quench is many orders of magnitude faster than any real melt's, and the glass has no hydrogen or pores, so a deposited film may be denser or lighter. This composition may crystallise, unmix or lose nitrogen when it is really melted.", "check_against_measurements": "None of these values has been checked against measurements.", "atoms_in_the_cell": {"Al": 5, "N": 18, "O": 33, "Si": 15, "Ta": 9}, "shows_crystalline_order": false, "formation_energy_ev_per_atom": -2.174, "r2scan_gap_ev": 2.272, "hse06_gap_ev": 3.159, "relaxation": {"converged": true, "steps": 9, "energy_change_ev": -0.289, "largest_force_left_ev_per_angstrom": 0.058}, "structure_from_the_learned_potential": {"cubic_cell_side_angstrom": 10.299, "positions_angstrom": {"Al": [[9.414, 7.608, 9.249], [4.663, 8.431, 0.22], [4.571, 0.831, 1.902], [9.497, 6.661, 2.085], [0.353, 3.807, 3.209]], "N": [[5.187, 10.156, 7.925], [5.372, 2.528, 6.201], [10.226, 4.187, 7.197], [7.532, 7.097, 4.796], [4.562, 2.81, 8.786], [10.172, 7.044, 5.453], [6.619, 4.083, 4.327], [2.551, 2.993, 6.844], [0.569, 9.863, 1.213], [5.211, 1.789, 3.39], [0.626, 5.696, 2.805], [5.177, 4.614, 2.085], [8.201, 2.221, 6.275], [2.844, 4.897, 0.354], [5.592, 9.475, 4.866], [0.33, 1.394, 6.82], [6.328, 5.013, 9.808], [8.232, 6.654, 8.041]], "O": [[3.202, 8.246, 7.49], [8.475, 0.853, 1.169], [3.103, 5.999, 2.834], [5.61, 7.533, 6.608], [5.306, 10.101, 0.554], [8.838, 3.745, 9.494], [0.516, 3.022, 4.79], [9.497, 3.361, 1.904], [7.305, 1.683, 8.842], [3.208, 10.244, 2.52], [2.159, 0.192, 8.23], [3.021, 8.696, 10.02], [7.953, 5.701, 2.432], [5.021, 7.328, 1.489], [9.894, 1.142, 9.36], [4.729, 4.987, 7.359], [0.748, 8.078, 8.692], [8.889, 9.569, 5.281], [9.165, 6.335, 0.35], [9.375, 8.103, 3.071], [0.683, 0.462, 4.002], [4.642, 2.179, 0.788], [7.275, 4.635, 6.822], [8.495, 1.731, 3.669], [1.767, 5.253, 5.285], [3.019, 0.658, 5.748], [7.108, 3.04, 1.768], [5.367, 7.637, 8.995], [1.92, 3.514, 2.485], [5.17, 6.755, 4.042], [8.778, 9.062, 9.91], [1.768, 7.951, 3.843], [8.968, 4.87, 4.719]], "Si": [[2.168, 8.872, 8.65], [1.14, 6.511, 4.358], [4.681, 6.204, 2.578], [9.006, 8.058, 4.678], [6.892, 3.278, 5.864], [2.039, 1.252, 6.972], [8.454, 2.108, 2.129], [1.235, 3.852, 6.064], [5.953, 7.834, 4.979], [4.233, 3.398, 7.225], [7.608, 5.471, 4.048], [4.794, 8.551, 7.669], [5.865, 3.339, 2.979], [9.57, 0.023, 0.236], [2.185, 5.006, 1.926]], "Ta": [[4.491, 4.028, 0.165], [7.961, 4.667, 0.5], [5.58, 1.161, 9.231], [4.822, 0.858, 5.119], [1.468, 9.586, 2.79], [9.55, 1.095, 5.202], [9.196, 2.341, 8.047], [9.161, 5.663, 6.578], [6.311, 5.969, 8.102]]}}, "structure_relaxed_by_dft": {"cubic_cell_side_angstrom": 10.299, "positions_angstrom": {"Al": [[9.416, 7.615, 9.231], [4.657, 8.429, 0.219], [4.562, 0.838, 1.9], [9.499, 6.705, 2.105], [0.358, 3.826, 3.223]], "N": [[5.211, 10.136, 7.905], [5.367, 2.522, 6.162], [10.25, 4.232, 7.179], [7.541, 7.09, 4.815], [4.549, 2.719, 8.783], [10.17, 7.045, 5.466], [6.629, 4.087, 4.307], [2.546, 2.987, 6.854], [0.575, 9.784, 1.215], [5.221, 1.79, 3.376], [0.615, 5.709, 2.799], [5.133, 4.612, 2.086], [8.191, 2.224, 6.271], [2.887, 4.901, 0.378], [5.607, 9.487, 4.847], [0.3, 1.38, 6.825], [6.367, 5.045, 9.834], [8.237, 6.628, 8.063]], "O": [[3.186, 8.25, 7.481], [8.498, 0.865, 1.181], [3.08, 6.055, 2.805], [5.588, 7.517, 6.59], [5.292, 10.112, 0.541], [8.845, 3.706, 9.53], [0.514, 3.018, 4.801], [9.515, 3.364, 1.919], [7.345, 1.671, 8.795], [3.225, 10.248, 2.558], [2.164, 0.202, 8.227], [3.025, 8.695, 10.011], [7.968, 5.712, 2.431], [5.027, 7.32, 1.466], [9.885, 1.091, 9.358], [4.754, 4.934, 7.455], [0.735, 8.113, 8.693], [8.878, 9.571, 5.311], [9.209, 6.341, 0.366], [9.365, 8.132, 3.092], [0.622, 0.49, 3.956], [4.624, 2.211, 0.827], [7.259, 4.667, 6.8], [8.456, 1.739, 3.668], [1.775, 5.251, 5.262], [2.998, 0.661, 5.741], [7.119, 3.062, 1.732], [5.364, 7.632, 8.974], [1.937, 3.539, 2.518], [5.178, 6.76, 4.02], [8.739, 9.033, 9.95], [1.752, 7.961, 3.864], [8.976, 4.854, 4.716]], "Si": [[2.169, 8.88, 8.652], [1.145, 6.517, 4.354], [4.668, 6.216, 2.567], [9.006, 8.076, 4.688], [6.884, 3.284, 5.854], [2.021, 1.244, 6.973], [8.468, 2.13, 2.135], [1.257, 3.861, 6.051], [5.954, 7.841, 4.965], [4.243, 3.352, 7.242], [7.63, 5.469, 4.042], [4.771, 8.538, 7.649], [5.852, 3.344, 2.958], [9.563, 10.284, 0.265], [2.18, 5.015, 1.938]], "Ta": [[4.482, 4.011, 0.158], [8.008, 4.697, 0.501], [5.595, 1.108, 9.214], [4.796, 0.861, 5.094], [1.479, 9.598, 2.807], [9.537, 1.11, 5.193], [9.161, 2.295, 8.073], [9.18, 5.666, 6.548], [6.332, 5.99, 8.108]]}}, "run_times": ["a learned potential's quench at 7 K/ps in LAMMPS, 4 melts to a run, 4 runs (398 to 401 atoms): 3,700 to 4,011 s each on 4 vCPUs (AMD EPYC).", "a learned potential's quench of 6 small cells in LAMMPS (80 atoms): 233 s on 4 vCPUs (AMD EPYC).", "r²SCAN relaxation, 6 runs (80 to 81 atoms): 20 to 83 s each on 16 vCPUs (AMD EPYC, Intel Xeon).", "r²SCAN single point, 6 runs (80 to 81 atoms): 5 to 9 s each on 16 vCPUs (AMD EPYC, Intel Xeon).", "HSE06 single point, 6 runs (80 to 81 atoms): 16 to 49 s each on 16 vCPUs (AMD EPYC, Intel Xeon)."]}